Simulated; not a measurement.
{"material": "P6₃/mmc GaSe(0001) on R-3c Al₂O₃(0001)", "family": "junctions of semiconductors and insulators", "design": {"substrate": "Al2O3", "film": "GaSe P6_3/mmc", "fit": 1}, "method": "One abrupt interface between two stoichiometric slabs in vacuum, at 0 K, with the film strained to the substrate. Indices are on the axes of each space group's standard setting. Each crystal was relaxed beforehand in r²SCAN+rVV10 in VASP. The learned potential PET-MAD ranked its faces and endings, and with D3 chose the arrangement, and but for magnetic metals and some other magnets set the film's thinning and inner displacements and each slab's far face, which DFT holds as they are. r²SCAN+rVV10 in our DFT code (PAW, 480 eV, dipole correction) relaxed up to 6 Å on each side of the interface, and the same atoms of each slab alone, for up to three pairs of endings. The values are those of the pair with the highest work of separation less the cost of its two cuts, which is the potential's less what the bare slabs gain in DFT. Band edges are those of the unstrained bulk crystals in HSE06, plus any spin–orbit shift from r²SCAN in VASP, lined up by the atoms' potentials in each slab's middle, and followed to the interface along any field there.", "check_against_measurements": {"summary": "The valence offsets were compared with published measurements on 103 pairs, whatever face was measured, and the conduction offsets on 40, many of them derived from measured gaps. They were 0.91 and 0.93 eV off (root mean square). Half of the valence offsets were within 0.38 eV, but 19 missed by over 1 eV, and the worst by 3.9 eV. Sorted afterwards, those with a face that is said to be made neutral by a partly filled plane, or with a warning of a field, did no better than predicting no change, and those with a gap of over 6 eV were about 1.2 eV off. The work and the dipole are unchecked. About a fifth of the library was added after this comparison: most of its magnets, ordered alloys and semimetals, every crystal of over 24 atoms, and those with Pr, Nd or a noble gas.", "properties": {"valence offset": {"bar": "missed, with a mean error in a change of 0.92 eV, against a bar of 0.35 and 1.76 for predicting no change", "least_change_taken_as_resolved": "0.95 eV"}, "conduction offset": {"bar": "missed, with a mean error in a change of 0.70 eV, against a bar of 0.35 and 1.42 for predicting no change", "least_change_taken_as_resolved": "0.95 eV"}}}, "known_limit": "Our DFT code often warns that a k-mesh, which is shifted off Γ, lacks the crystal's symmetry. For 107 bulk crystals with that warning, the HSE06 gaps were within 0.1 eV of VASP's. Its effect on the slabs is untested.", "warnings": ["Nothing tests how far the two crystals would react in time, or whether this interface could be grown. Other faces, endings or oxygen contents can give very different values."], "substrate": {"formula": "Al2O3", "space_group": "R-3c", "lattice_lengths_A": [4.749, 4.749, 12.952], "face": "(0001)", "cells_in_the_ending": 1, "outer_planes_before_relaxing": "Al, O₃ at 0.8 Å, Al at 1.7 Å, Al at 2.2 Å", "on_the_relaxed_bare_face": "each element's outermost atom lies at a depth of 0.0 Å for Al and 0.2 Å for O", "hse06_gap_eV": 8.2, "r2scan_rvv10_gap_without_spin_orbit_coupling_eV": 7.18, "spin_orbit_coupling_included": false, "bare_ionisation_energy_eV": 7.6, "bare_electron_affinity_eV": -0.6}, "film": {"formula": "GaSe", "space_group": "P6_3/mmc", "lattice_lengths_A": [3.757, 3.757, 16.024], "face": "(0001)", "cells_in_the_ending": 1, "outer_planes_before_relaxing": "Se, Ga at 1.2 Å", "on_the_relaxed_bare_face": "each element's outermost atom lies at a depth of 0.0 Å for Se and 1.2 Å for Ga", "note": "The lattice lengths are the unstrained crystal's, and the bare levels the strained film's.", "hse06_gap_eV": 1.79, "r2scan_rvv10_gap_without_spin_orbit_coupling_eV": 1.41, "spin_orbit_coupling_included": true, "bare_ionisation_energy_eV": 5.32, "bare_electron_affinity_eV": 3.52}, "fit": "7 cells of GaSe(0001) on 4 of Al₂O₃(0001), with [1-540] along [1-210], in 78.1 Å² and 244 atoms; the film is strained by −4.5% and −4.5% in the plane and +2.5% along its normal", "values": {"valence_offset_eV": 1.81, "conduction_offset_eV": -4.6, "work_of_separation_J_per_m2": 0.39, "shortest_distance_across_A": 2.85, "interface_dipole_eV": -0.48, "alignment": "straddling (type I), with the lower conduction edge in GaSe and the higher valence edge in GaSe"}, "standard_errors": {}, "definitions": {"valence_offset_eV": "The film's valence edge less the substrate's.", "conduction_offset_eV": "The film's conduction edge less the substrate's.", "work_of_separation_J_per_m2": "The energy to part the interface into two relaxed slabs, with the film still strained.", "shortest_distance_across_A": "The shortest distance between an atom of the substrate and one of the film.", "interface_dipole_eV": "How far joining raises the film's levels against the substrate's, from where a common vacuum level puts them."}, "search": ["the learned potential PET-MAD, with D3's dispersion, relaxed 32 placings, and has a work of separation of 0.47 J/m² for this one", "Al₂O₃ ends, before relaxing and in one cell of its face, in Al, O₃ at 0.8 Å, Al at 1.7 Å, Al at 2.2 Å", "GaSe ends, before relaxing and in one cell of its face, in Se, Ga at 1.2 Å"], "other_endings": [], "bonding": "shortest distance across 2.85 Å (Se–Al, the film's atom first); contacts within 1.17 times their covalent radii and 0.7 Å of both atoms' shortest: none", "structure": {"cell_A": [[9.498, 0.0, 0.0], [-4.749, 8.226, 0.0], [0.0, 0.0, 53.76]], "symbols": "Al O O O Al Al O O O Al Al O O O Al Al O O O Al Al O O O Al Al O O O Al Al O O O Al Al O O O Al Al O O O Al Al O O O Al Al O O O Al Al O O O Al Al O O O Al Al O O O Al Al O O O Al Al O O O Al Al O O O Al Al O O O Al Al O O O Al Al O O O Al Al O O O Al Al O O O Al Al O O O Al Al O O O Al Al O O O Al Al O O O Al Al O O O Al Al O O O Al Al O O O Al Al O O O Al Al O O O Al Al O O O Al Se Ga Ga Se Se Ga Ga Se Se Ga Ga Se Se Ga Ga Se Se Ga Ga Se Se Ga Ga Se Se Ga Ga Se Se Ga Ga Se Se Ga Ga Se Se Ga Ga Se Se Ga Ga Se Se Ga Ga Se Se Ga Ga Se Se Ga Ga Se Se Ga Ga Se Se Ga Ga Se Se Ga Ga Se Se Ga Ga Se Se Ga Ga Se Se Ga Ga Se Se Ga Ga Se", "substrate_atoms": 160, "positions_from_the_learned_potential_A": [[0.0, 2.74, 7.04], [0.8, 1.27, 7.24], [0.87, 4.17, 7.24], [3.07, 2.78, 7.24], [2.37, 1.37, 8.12], [7.12, 4.11, 8.38], [1.64, 0.09, 9.38], [3.85, 1.37, 9.38], [1.63, 2.65, 9.38], [0.0, 2.74, 10.26], [2.37, 1.37, 10.71], [0.73, 4.0, 11.56], [-1.45, 2.74, 11.56], [0.73, 1.48, 11.56], [2.37, 4.11, 12.4], [0.0, 2.74, 12.88], [1.65, 2.85, 13.72], [-0.92, 4.11, 13.72], [4.02, 1.26, 13.72], [2.37, 1.37, 14.56], [0.0, 0.0, 15.04], [3.1, 2.63, 15.88], [0.92, 1.37, 15.88], [3.1, 0.11, 15.88], [-0.0, 2.74, 16.72], [2.37, 1.37, 17.2], [-0.73, 1.48, 18.04], [1.45, 2.74, 18.04], [-0.73, 4.0, 18.04], [2.37, 4.11, 18.9], [-0.0, 2.74, 19.35], [0.73, 1.28, 20.23], [0.9, 4.11, 20.22], [3.1, 2.84, 20.21], [2.37, 1.36, 21.21], [4.75, 8.2, 21.5], [1.59, 0.08, 22.37], [3.87, 1.3, 22.31], [1.69, 2.69, 22.38], [0.0, 2.74, 22.57], [-2.37, 6.86, 7.04], [-1.57, 5.38, 7.24], [3.25, 0.06, 7.24], [0.7, 6.89, 7.24], [0.0, 5.48, 8.12], [4.75, 8.23, 8.38], [-0.74, 4.2, 9.38], [1.48, 5.48, 9.38], [-0.74, 6.76, 9.38], [-2.37, 6.85, 10.26], [-0.0, 5.48, 10.71], [-1.65, 8.11, 11.56], [-3.83, 6.85, 11.56], [-1.65, 5.6, 11.56], [-0.0, 8.23, 12.4], [-2.37, 6.85, 12.88], [-0.73, 6.97, 13.72], [-3.29, 8.23, 13.72], [1.65, 5.37, 13.72], [-0.0, 5.48, 14.56], [-2.37, 4.11, 15.04], [0.73, 6.74, 15.88], [-1.45, 5.48, 15.88], [0.73, 4.22, 15.88], [-2.37, 6.85, 16.72], [0.0, 5.48, 17.2], [-3.1, 5.6, 18.04], [-0.92, 6.85, 18.04], [-3.1, 8.11, 18.04], [4.75, 0.0, 18.88], [-2.38, 6.85, 19.36], [-1.64, 5.38, 20.21], [3.27, 0.01, 20.19], [0.73, 6.94, 20.18], [0.0, 5.49, 21.21], [7.11, 4.12, 21.5], [-0.81, 4.22, 22.37], [1.52, 5.45, 22.36], [-0.69, 6.81, 22.32], [-2.33, 6.85, 22.73], [4.75, 2.74, 7.04], [5.55, 1.27, 7.24], [5.62, 4.17, 7.24], [7.82, 2.78, 7.24], [7.12, 1.37, 8.12], [2.37, 4.11, 8.38], [6.39, 0.09, 9.38], [8.6, 1.37, 9.38], [6.38, 2.65, 9.38], [4.75, 2.74, 10.26], [7.12, 1.37, 10.71], [5.48, 4.0, 11.56], [3.29, 2.74, 11.56], [5.48, 1.48, 11.56], [7.12, 4.11, 12.4], [4.75, 2.74, 12.88], [6.4, 2.85, 13.72], [3.83, 4.11, 13.72], [8.77, 1.26, 13.72], [7.12, 1.37, 14.56], [4.75, 0.0, 15.04], [7.85, 2.63, 15.88], [5.67, 1.37, 15.88], [7.85, 0.11, 15.88], [4.75, 2.74, 16.72], [7.12, 1.37, 17.2], [4.02, 1.48, 18.04], [6.2, 2.74, 18.04], [4.02, 4.0, 18.04], [-2.37, 4.12, 18.9], [4.75, 2.74, 19.36], [5.48, 1.28, 20.19], [5.65, 4.12, 20.21], [7.85, 2.84, 20.22], [7.11, 1.37, 21.2], [-0.0, 8.22, 21.44], [6.31, 0.11, 22.31], [8.62, 1.3, 22.35], [6.39, 2.7, 22.36], [4.72, 2.71, 22.69], [2.38, 6.86, 7.04], [3.18, 5.38, 7.24], [8.0, 0.06, 7.24], [5.45, 6.89, 7.24], [4.75, 5.48, 8.12], [0.0, 8.23, 8.38], [4.01, 4.2, 9.38], [6.23, 5.48, 9.38], [4.01, 6.76, 9.38], [2.37, 6.85, 10.26], [4.75, 5.48, 10.71], [3.1, 8.11, 11.56], [0.92, 6.85, 11.56], [3.1, 5.6, 11.56], [4.75, 8.23, 12.4], [2.37, 6.85, 12.88], [4.02, 6.97, 13.72], [1.45, 8.23, 13.72], [6.4, 5.37, 13.72], [4.75, 5.48, 14.56], [2.37, 4.11, 15.04], [5.48, 6.74, 15.88], [3.29, 5.48, 15.88], [5.48, 4.22, 15.88], [2.37, 6.85, 16.72], [4.75, 5.48, 17.2], [1.65, 5.6, 18.04], [3.83, 6.85, 18.04], [1.65, 8.11, 18.04], [4.75, 8.22, 18.9], [2.38, 6.86, 19.36], [3.11, 5.38, 20.22], [8.03, 0.0, 20.21], [5.47, 6.93, 20.21], [4.75, 5.48, 21.24], [2.39, 4.12, 21.49], [3.95, 4.2, 22.39], [6.26, 5.44, 22.39], [4.03, 6.8, 22.39], [2.35, 6.89, 22.68], [-1.46, 6.71, 46.72], [2.61, 0.44, 45.48], [2.61, 0.44, 43.05], [-1.46, 6.71, 41.81], [2.61, 0.44, 38.5], [-1.46, 6.71, 37.26], [-1.46, 6.71, 34.83], [2.61, 0.44, 33.6], [-1.46, 6.71, 30.28], [2.62, 0.45, 29.05], [2.58, 0.48, 26.6], [-1.51, 6.72, 25.41], [0.57, 0.83, 46.72], [-0.11, 2.79, 45.48], [-0.11, 2.79, 43.05], [0.57, 0.83, 41.81], [-0.1, 2.79, 38.5], [0.58, 0.83, 37.26], [0.58, 0.83, 34.83], [-0.1, 2.79, 33.6], [0.58, 0.83, 30.28], [-0.1, 2.79, 29.07], [-0.09, 2.8, 26.67], [0.56, 0.86, 25.38], [4.64, 5.53, 46.72], [3.96, 7.49, 45.48], [3.96, 7.49, 43.05], [4.64, 5.53, 41.81], [3.97, 7.49, 38.5], [4.65, 5.53, 37.26], [4.65, 5.54, 34.83], [3.97, 7.49, 33.6], [4.65, 5.53, 30.28], [3.97, 7.49, 29.06], [4.01, 7.48, 26.63], [4.65, 5.53, 25.37], [7.36, 3.18, 46.72], [-2.82, 5.14, 45.48], [-2.82, 5.14, 43.05], [7.36, 3.18, 41.81], [-2.82, 5.14, 38.5], [7.36, 3.18, 37.26], [7.36, 3.18, 34.83], [-2.81, 5.14, 33.6], [7.36, 3.18, 30.28], [-2.81, 5.14, 29.06], [-2.85, 5.11, 26.64], [7.4, 3.19, 25.39], [1.93, 7.88, 46.72], [6.0, 1.62, 45.48], [6.0, 1.62, 43.05], [1.93, 7.88, 41.81], [6.0, 1.61, 38.5], [1.93, 7.88, 37.26], [1.94, 7.89, 34.83], [6.01, 1.62, 33.6], [1.94, 7.88, 30.28], [6.01, 1.61, 29.05], [6.05, 1.63, 26.61], [1.96, 7.83, 25.4], [1.25, 4.36, 46.72], [0.57, 6.32, 45.48], [0.57, 6.32, 43.05], [1.25, 4.36, 41.81], [0.58, 6.31, 38.5], [1.26, 4.36, 37.26], [1.26, 4.36, 34.83], [0.58, 6.32, 33.6], [1.26, 4.36, 30.28], [0.57, 6.32, 29.05], [0.58, 6.26, 26.59], [1.26, 4.32, 25.38], [3.96, 2.01, 46.72], [3.28, 3.97, 45.48], [3.29, 3.97, 43.05], [3.96, 2.01, 41.81], [3.29, 3.96, 38.5], [3.97, 2.0, 37.26], [3.97, 2.01, 34.83], [3.29, 3.97, 33.6], [3.97, 2.01, 30.28], [3.29, 3.97, 29.06], [3.29, 4.0, 26.63], [4.01, 2.05, 25.4]], "relaxed_positions_A": [[0.0, 2.74, 7.04], [0.8, 1.27, 7.24], [0.87, 4.17, 7.24], [3.07, 2.78, 7.24], [2.37, 1.37, 8.12], [7.12, 4.11, 8.38], [1.64, 0.09, 9.38], [3.85, 1.37, 9.38], [1.63, 2.65, 9.38], [0.0, 2.74, 10.26], [2.37, 1.37, 10.71], [0.73, 4.0, 11.56], [-1.45, 2.74, 11.56], [0.73, 1.48, 11.56], [2.37, 4.11, 12.4], [0.0, 2.74, 12.88], [1.65, 2.85, 13.72], [-0.92, 4.11, 13.72], [4.02, 1.26, 13.72], [2.37, 1.37, 14.56], [0.0, 0.0, 15.04], [3.1, 2.63, 15.88], [0.92, 1.37, 15.88], [3.1, 0.11, 15.88], [0.0, 2.74, 16.72], [2.37, 1.37, 17.2], [-0.73, 1.48, 18.04], [1.45, 2.74, 18.04], [-0.73, 4.0, 18.04], [2.39, 4.11, 18.89], [-0.0, 2.74, 19.31], [0.73, 1.31, 20.25], [0.88, 4.09, 20.25], [3.11, 2.84, 20.21], [2.39, 1.36, 21.22], [4.75, 8.21, 21.5], [1.58, 0.08, 22.36], [3.88, 1.29, 22.33], [1.69, 2.7, 22.36], [-0.0, 2.74, 22.24], [-2.37, 6.86, 7.04], [-1.57, 5.38, 7.24], [3.25, 0.06, 7.24], [0.7, 6.89, 7.24], [0.0, 5.48, 8.12], [4.75, 8.23, 8.38], [-0.74, 4.2, 9.38], [1.48, 5.48, 9.38], [-0.74, 6.76, 9.38], [-2.37, 6.85, 10.26], [-0.0, 5.48, 10.71], [-1.65, 8.11, 11.56], [-3.83, 6.85, 11.56], [-1.65, 5.6, 11.56], [0.0, 8.23, 12.4], [-2.37, 6.85, 12.88], [-0.73, 6.97, 13.72], [-3.29, 8.23, 13.72], [1.65, 5.37, 13.72], [0.0, 5.48, 14.56], [-2.37, 4.11, 15.04], [0.73, 6.74, 15.88], [-1.45, 5.48, 15.88], [0.73, 4.22, 15.88], [-2.37, 6.85, 16.72], [0.0, 5.48, 17.2], [-3.1, 5.6, 18.04], [-0.92, 6.85, 18.04], [-3.1, 8.11, 18.04], [4.75, 0.0, 18.87], [-2.38, 6.86, 19.35], [-1.64, 5.38, 20.21], [3.27, 0.01, 20.2], [0.73, 6.94, 20.19], [-0.01, 5.5, 21.22], [7.11, 4.13, 21.5], [-0.81, 4.23, 22.37], [1.52, 5.44, 22.36], [-0.69, 6.82, 22.33], [-2.34, 6.85, 22.69], [4.75, 2.74, 7.04], [5.55, 1.27, 7.24], [5.62, 4.17, 7.24], [7.82, 2.78, 7.24], [7.12, 1.37, 8.12], [2.37, 4.11, 8.38], [6.39, 0.09, 9.38], [8.6, 1.37, 9.38], [6.38, 2.65, 9.38], [4.75, 2.74, 10.26], [7.12, 1.37, 10.71], [5.48, 4.0, 11.56], [3.29, 2.74, 11.56], [5.48, 1.48, 11.56], [7.12, 4.11, 12.4], [4.75, 2.74, 12.88], [6.4, 2.85, 13.72], [3.83, 4.11, 13.72], [8.77, 1.26, 13.72], [7.12, 1.37, 14.56], [4.75, 0.0, 15.04], [7.85, 2.63, 15.88], [5.67, 1.37, 15.88], [7.85, 0.11, 15.88], [4.75, 2.74, 16.72], [7.12, 1.37, 17.2], [4.02, 1.48, 18.04], [6.2, 2.74, 18.04], [4.02, 4.0, 18.04], [-2.38, 4.12, 18.89], [4.75, 2.74, 19.35], [5.49, 1.28, 20.19], [5.66, 4.12, 20.21], [7.89, 2.83, 20.25], [7.11, 1.36, 21.21], [-0.0, 8.22, 21.44], [6.31, 0.11, 22.33], [8.61, 1.3, 22.36], [6.4, 2.7, 22.36], [4.73, 2.72, 22.66], [2.38, 6.86, 7.04], [3.18, 5.38, 7.24], [8.0, 0.06, 7.24], [5.45, 6.89, 7.24], [4.75, 5.48, 8.12], [0.0, 8.23, 8.38], [4.01, 4.2, 9.38], [6.23, 5.48, 9.38], [4.01, 6.76, 9.38], [2.37, 6.85, 10.26], [4.75, 5.48, 10.71], [3.1, 8.11, 11.56], [0.92, 6.85, 11.56], [3.1, 5.6, 11.56], [4.75, 8.23, 12.4], [2.37, 6.85, 12.88], [4.02, 6.97, 13.72], [1.45, 8.23, 13.72], [6.4, 5.37, 13.72], [4.75, 5.48, 14.56], [2.37, 4.11, 15.04], [5.48, 6.74, 15.88], [3.29, 5.48, 15.88], [5.48, 4.22, 15.88], [2.37, 6.85, 16.72], [4.75, 5.48, 17.2], [1.65, 5.6, 18.04], [3.83, 6.85, 18.04], [1.65, 8.11, 18.04], [4.74, 8.22, 18.89], [2.37, 6.85, 19.35], [3.11, 5.38, 20.22], [8.03, -0.0, 20.21], [5.48, 6.95, 20.22], [4.75, 5.49, 21.23], [2.39, 4.12, 21.49], [3.96, 4.2, 22.38], [6.25, 5.44, 22.38], [4.03, 6.81, 22.38], [2.36, 6.88, 22.65], [-1.45, 6.7, 46.72], [2.62, 0.43, 45.48], [2.62, 0.43, 43.05], [-1.45, 6.7, 41.81], [2.63, 0.43, 38.49], [-1.44, 6.7, 37.26], [-1.44, 6.7, 34.83], [2.63, 0.44, 33.6], [-1.44, 6.7, 30.28], [2.63, 0.44, 29.04], [2.59, 0.46, 26.6], [-1.49, 6.7, 25.41], [0.59, 0.83, 46.72], [-0.09, 2.78, 45.48], [-0.09, 2.78, 43.05], [0.59, 0.83, 41.81], [-0.09, 2.78, 38.49], [0.59, 0.82, 37.26], [0.59, 0.83, 34.83], [-0.09, 2.79, 33.6], [0.59, 0.83, 30.28], [-0.08, 2.78, 29.05], [-0.08, 2.78, 26.64], [0.58, 0.84, 25.37], [4.66, 5.53, 46.72], [3.98, 7.48, 45.48], [3.98, 7.48, 43.05], [4.66, 5.53, 41.81], [3.98, 7.48, 38.49], [4.66, 5.52, 37.26], [4.66, 5.53, 34.83], [3.99, 7.49, 33.6], [4.67, 5.53, 30.28], [3.99, 7.48, 29.05], [4.03, 7.47, 26.63], [4.67, 5.53, 25.38], [7.37, 3.18, 46.72], [-2.81, 5.13, 45.48], [-2.8, 5.13, 43.05], [7.37, 3.18, 41.81], [-2.8, 5.13, 38.49], [7.38, 3.17, 37.26], [7.38, 3.18, 34.83], [-2.8, 5.14, 33.6], [7.38, 3.18, 30.28], [-2.8, 5.13, 29.05], [-2.83, 5.1, 26.63], [7.4, 3.18, 25.37], [1.94, 7.88, 46.72], [6.01, 1.61, 45.48], [6.02, 1.61, 43.05], [1.94, 7.88, 41.81], [6.02, 1.61, 38.49], [1.95, 7.87, 37.26], [1.95, 7.88, 34.83], [6.02, 1.61, 33.6], [1.95, 7.88, 30.28], [6.03, 1.6, 29.04], [6.06, 1.63, 26.61], [1.98, 7.84, 25.4], [1.27, 4.35, 46.72], [0.59, 6.31, 45.48], [0.59, 6.31, 43.05], [1.27, 4.35, 41.81], [0.59, 6.31, 38.49], [1.27, 4.35, 37.26], [1.27, 4.35, 34.83], [0.59, 6.31, 33.6], [1.27, 4.35, 30.28], [0.59, 6.31, 29.04], [0.6, 6.26, 26.6], [1.27, 4.32, 25.36], [3.98, 2.0, 46.72], [3.3, 3.96, 45.48], [3.3, 3.96, 43.05], [3.98, 2.0, 41.81], [3.31, 3.96, 38.49], [3.98, 2.0, 37.26], [3.99, 2.0, 34.83], [3.31, 3.96, 33.6], [3.99, 2.0, 30.28], [3.31, 3.96, 29.05], [3.3, 4.0, 26.63], [4.02, 2.04, 25.4]], "largest_force_eV_per_A": 0.072}, "run_times": ["structure search with the learned potential PET-MAD and D3 (244 atoms): 583 s on 16 vCPUs (AMD EPYC).", "r²SCAN+rVV10 potentials and edges of a bulk crystal in our DFT code, 2 runs (8 to 10 atoms): 7 to 8 s each on 16 vCPUs (AMD EPYC, Intel Xeon).", "HSE06 band edges of a bulk crystal in our DFT code, 2 runs (8 to 10 atoms): 7 to 20 s each on 16 vCPUs (AMD EPYC, Intel Xeon).", "r²SCAN+rVV10 relaxation of a slab in our DFT code, 3 runs (84 to 244 atoms): 65 to 1,716 s each on 16 vCPUs (AMD EPYC, Intel Xeon).", "r²SCAN+rVV10 single point of a slab in our DFT code (244 atoms): 414 s on 60 vCPUs (AMD EPYC).", "r²SCAN+rVV10 single point of a slab in our DFT code, 2 runs (84 to 160 atoms): 136 to 153 s each on 16 vCPUs (AMD EPYC)."]}